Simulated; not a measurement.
{"property": "segregation of a dopant, solute or vacancy to a planar fault", "host": "GaN", "host_structure": "zinc-blende", "fault": "intrinsic stacking fault on (1 1 1)", "guest": "Se on a site of N, at a charge of +1", "series": ["Guests on sites of N at the intrinsic stacking fault on (1 1 1) in zinc-blende GaN"], "definition": "A segregation energy is that of the cell with the guest at a site, less that with it at the reference, 10.1 Å from the fault's middle. A negative one means that the fault binds the guest. The cell has a uniform background of opposite charge, and no free carriers. The record is for this charge alone, which needn't be the stable one. The fault is polar: in r²SCAN an electron's potential energy steps by +0.177 eV across it, as the height rises towards the cation face. So a positive guest lies 0.177 eV higher anywhere below the fault, until free carriers screen the step. Its energies are shifted to count from the crystal on the other side, with the repeated cell's own field taken out. Every method takes r²SCAN's step, so they agree more than they otherwise would.", "method": "r²SCAN, with plane waves and PAW, in a fixed periodic cell of 192 sites, in which the faults lie 21 Å apart and the guest 11.0 Å from its images. The learned potential PET-MAD, which knows no charge, relaxed 24 starts, with the guest or its neighbours pushed off each site. r²SCAN relaxed every atom, from each ideal site, shaken and without symmetry. The plane waves faded out smoothly about a cutoff of 510 eV, with Gaussian smearing of 0.01 eV, and energies are taken to zero width. The k-mesh was 2×2×1, shifted off Γ. The DFT code's search for lower electronic states ran on each final structure, and included magnetic ones. HSE06 and PBEsol repeated the main sites as single points on r²SCAN's structures, at 480 and 480 eV. The structures were scaled by 1.000 for PBEsol, which brings the pure host to that functional's own volume. There is no spin–orbit coupling, and no vibration or temperature. Neighbours are listed out to 2.38 Å, or to 1.22 times the nearest one's distance if that is more.", "known_errors": "No segregation energy has been checked against a measurement. Wider or longer cells moved ten guests' energies by 0.003 eV (3%) on average, and at most by 0.019. A search with about three times the starts, and harder shakes, changed one of 32 cases drawn at random by over 0.01 eV: an interstitial H, by 0.08. None of those guests had a lone pair.", "segregation_energy_on_the_site_nearest_the_fault's_middle_eV": {"r2SCAN": 0.179, "HSE06": 0.2, "PBEsol": 0.159}, "agreement": "The methods agree on the sign. They span 0.041, or 23% of their mean size.", "lowest_site_near_the_fault": {"height_ang": 4.87, "segregation_energy_eV": {"r2SCAN": -0.037, "HSE06": -0.047, "PBEsol": -0.032}}, "sites": [{"height_ang": -0.32, "segregation_energy_eV": {"r2SCAN": 0.179, "HSE06": 0.2, "PBEsol": 0.159}, "r2SCAN": {"without_the_guest": {"stacking": "hexagonal", "neighbours_ang": "4 Ga at 1.947", "bader_charge_e": -1.67}, "neighbours_ang": "4 Ga at 2.318", "move_off_the_site_ang": 0.03, "bader_charge_e": -0.93, "gap_on_a_mesh_that_misses_the_band_edges_eV": 3.0}}, {"height_ang": 2.27, "segregation_energy_eV": {"r2SCAN": 0.03, "HSE06": 0.036, "PBEsol": 0.024}, "r2SCAN": {"without_the_guest": {"stacking": "hexagonal", "neighbours_ang": "4 Ga at 1.946", "bader_charge_e": -1.66}, "neighbours_ang": "3 Ga at 2.313, 1 Ga at 2.337", "move_off_the_site_ang": 0.02, "bader_charge_e": -0.92, "gap_on_a_mesh_that_misses_the_band_edges_eV": 3.04}}, {"height_ang": -2.92, "segregation_energy_eV": {"r2SCAN": 0.205}, "r2SCAN": {"without_the_guest": {"stacking": "cubic", "neighbours_ang": "4 Ga at 1.948", "bader_charge_e": -1.66}, "neighbours_ang": "4 Ga at 2.317", "move_off_the_site_ang": 0.03, "bader_charge_e": -0.92, "gap_on_a_mesh_that_misses_the_band_edges_eV": 2.93}}, {"height_ang": 4.87, "segregation_energy_eV": {"r2SCAN": -0.037, "HSE06": -0.047, "PBEsol": -0.032}, "r2SCAN": {"without_the_guest": {"stacking": "cubic", "neighbours_ang": "4 Ga at 1.948", "bader_charge_e": -1.66}, "neighbours_ang": "3 Ga at 2.313, 1 Ga at 2.336", "move_off_the_site_ang": 0.03, "bader_charge_e": -0.91, "gap_on_a_mesh_that_misses_the_band_edges_eV": 3.02}}, {"height_ang": -8.11, "segregation_energy_eV": {"r2SCAN": 0.178}, "r2SCAN": {"without_the_guest": {"stacking": "cubic", "neighbours_ang": "4 Ga at 1.948", "bader_charge_e": -1.66}, "neighbours_ang": "3 Ga at 2.313, 1 Ga at 2.323", "move_off_the_site_ang": 0.01, "bader_charge_e": -0.91, "gap_on_a_mesh_that_misses_the_band_edges_eV": 2.86}}, {"height_ang": 10.06, "role": "the reference", "stands_at_eV": 0.0, "r2SCAN": {"without_the_guest": {"stacking": "cubic", "neighbours_ang": "4 Ga at 1.948", "bader_charge_e": -1.66}, "neighbours_ang": "3 Ga at 2.313, 1 Ga at 2.323", "move_off_the_site_ang": 0.01, "bader_charge_e": -0.91, "gap_on_a_mesh_that_misses_the_band_edges_eV": 2.89}}], "clean_fault_r2SCAN": {"energy_mJ_per_m2": -52.3, "expansion_along_the_normal_ang": -0.007, "volume_for_each_site_ang3": 11.38}, "perfect_crystal_r2SCAN": {"space_group": "F-43m (216)", "unstrained_cell_to_which_the_indices_refer": {"a_ang": 4.499, "b_ang": 4.499, "c_ang": 4.499, "alpha": 90.0, "beta": 90.0, "gamma": 90.0}, "bulk_modulus_at_fixed_shape_and_sites_GPa": 196, "unstrained_gap_eV": 2.18}, "structures_r2SCAN": {"about": "The atoms are those nearest the guest, in Å from it, with z along the fault's normal.", "cell_ang": [[9.543, -5.51, 0.0], [0.0, 11.019, 0.0], [0.0, 0.0, 20.771]], "at_a_height_of_-0.32_ang": ["Se 0.000 0.000 0.000", "Ga 1.883 1.087 0.802", "Ga 0.000 -2.174 0.802", "Ga -1.882 1.087 0.802", "Ga 0.000 0.000 -2.320", "N 1.633 2.811 0.023", "N 3.251 0.008 0.023", "N -1.618 -2.820 0.023", "N 1.618 -2.820 0.023", "N -3.251 0.008 0.023", "N -1.633 2.811 0.023", "N 1.629 0.941 -2.655", "N 0.000 -1.881 -2.655", "N -1.629 0.941 -2.655", "Ga 0.000 0.000 3.262", "N 1.628 0.940 2.687", "N 0.000 -1.880 2.687", "N -1.628 0.940 2.687"], "at_the_reference": ["Se 0.000 0.000 0.000", "Ga 1.883 -1.087 0.787", "Ga -1.883 -1.088 0.787", "Ga 0.000 2.175 0.787", "Ga 0.000 0.000 -2.323", "N 1.622 2.818 0.009", "N 3.252 -0.004 0.009", "N -1.630 -2.814 0.009", "N 1.630 -2.814 0.009", "N -3.252 -0.004 0.009", "N -1.622 2.818 0.009", "N 1.630 0.941 -2.659", "N 0.000 -1.882 -2.659", "N -1.629 0.941 -2.658", "N -1.630 -0.941 2.677", "N 0.000 1.883 2.677", "N 1.630 -0.941 2.677"]}, "run_times": ["r²SCAN relaxation of the perfect crystal, in the DFT code (2 atoms): 8 s on 8 vCPUs (AMD EPYC).", "r²SCAN relaxation of a fault, with single points of it and of the perfect crystal, in the DFT code, 2 runs (16 to 34 atoms): 32 to 112 s each on 16 vCPUs (AMD EPYC).", "a search of a guest's sites and forms on the learned potential PET-MAD (192 atoms): 130 s on 16 vCPUs (Intel Xeon).", "r²SCAN runs of the wide cell without a guest, in the DFT code, 2 runs (192 atoms): 21 to 72 s each on 16 vCPUs (AMD EPYC, Intel Xeon).", "r²SCAN relaxation and single point of a guest at one site, in the DFT code, 6 runs (192 atoms): 222 to 903 s each on 16 vCPUs (AMD EPYC, Intel Xeon).", "HSE06 single points on r²SCAN's structures, in the DFT code (192 atoms): 79 s on one H100.", "PBEsol search for the perfect crystal's volume, in the DFT code (2 atoms): 4 s on 8 vCPUs (AMD EPYC).", "PBEsol single points on r²SCAN's structures, in the DFT code, 4 runs (192 atoms): 145 to 496 s each on 16 vCPUs (AMD EPYC, AMD EPYC 9755, Intel Xeon)."]}